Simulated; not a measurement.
{"formula": "RuPd7", "space_group": "Fm-3m", "property": "Bader charges", "method": {"name": "r²SCAN, with Bader's analysis of the density", "program": "our DFT code", "known_error": "In our tests on over 100 crystals, our DFT code's and VASP's mean charges of an element differed by 0.01 e in the median, and by about 0.3 e at most, in perchlorates, where our DFT code's match a calculation with all the electrons."}, "notes": ["Sites are numbered by element in the order of the structure's list, and are given only where an element's atoms differ by 0.05 e or more.", "A Bader charge is not an oxidation state: in a salt it's usually smaller, and in an alloy it also counts how the atoms share the space.", "Our own script averages the atoms' charges, and gives any maximum of the density on a bond between two like atoms of a non-metal or metalloid to those atoms.", "Electrons between the atoms, as in an electride, count as an atom's unless the density has a maximum there.", "The remaining notes are on the crystal's structure and ground state.", "r²SCAN can give a metal moments that are too large, or that the real one lacks, and can choose the wrong order."], "caution": "The crystal's structure or ground state is in some doubt; see the notes after the results.", "values": {"mean_charges_e": {"Ru": 0.4, "Pd": -0.06}, "charges_of_unlike_sites_e": {"Pd1": 0.0, "Pd2": -0.07}, "mean_basin_volumes_Å3": {"Ru": 14.8, "Pd": 14.9}}, "structure": {"cell": {"a": 7.812}, "sites": [["Ru", "4a", 0, 0, 0], ["Pd", "4b", 0.5, 0.5, 0.5], ["Pd", "24d", 0, 0.25, 0.25]], "relaxed_in": "r²SCAN", "starting_structure": "a guess, made by putting other elements into a known structure and scaling its cell"}, "ground_state": {"method": "r²SCAN", "program": "our DFT code", "energy_above_hull_meV_per_atom": 89, "magnetic_order": "antiferromagnetic", "kind_of_order_is_decided_in_this_method": false}, "notes_on_the_results": {"notes": ["The remaining notes are on the crystal's structure and ground state.", "The magnetic order is undecided, since the lowest states are too close to rank with confidence.", "In its magnetic order, a distortion strains the crystal by up to 0.5%, which is averaged out in the structure that is given.", "The ground state leaves out spin–orbit coupling, which is strong on Ru, and can change or remove the moments, and with them the order and any gap."]}, "run_times": {"this_property": ["Our DFT code, r²SCAN single point with Bader charges (16 atoms, 512 k-points, spin-polarised): 61 s on 16 vCPUs (AMD EPYC)."]}}